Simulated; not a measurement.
{"formula": "La3O4Br", "space_group": "Cmcm", "property": "lattice thermal conductivity", "of": {"temperature_K": 300}, "method": {"name": "the phonons' Boltzmann equation with three-phonon, four-phonon and isotope scattering, and wave-like tunnelling between branches, on forces from r²SCAN", "program": "The DFT code, phono3py 4.13 and FourPhonon 1.3, with our own scripts for the force constants", "known_error": "In our test of r²SCAN near 300 K on 44 crystals that are bonded in three dimensions, it lay typically 13% above single crystals' measured values and 50% above polycrystals', and one in ten was off by a factor of 2."}, "notes": ["The crystal is taken as perfectly ordered, and any mixing of its elements on one kind of site, as in a solid solution, would usually lower the conductivity, and greatly if their masses differ widely.", "The conductivity is a mean over directions, for the perfect lattice as it is at 0 K, whether or not that survives to this temperature.", "The force constants were fitted to the forces in 86 randomly displaced supercells, with Born charges found by perturbation theory with r²SCAN.", "The strongest bonds set the cubic forces' share, which says little of a loosely held atom.", "The carriers' medians are weighted by the heat that each mode carries, and that of the free path needn't be the product of the other two. These medians follow whichever modes still carry the heat, so more scattering can raise them.", "The carriers' speed along a direction is only its part that way, and the figures that name no direction are of the mean.", "Branches are counted from the lowest at each wavevector.", "The phonons' mesh has 550 wavevectors, and a listed mode's share of the heat is that of all its equivalent wavevectors together. The modes nearest Γ also stand for the longer waves that the mesh misses, so their shares, and those of the lowest frequencies, depend on the mesh.", "Tunnelling between branches is in the conductivity, and is left out of the shares of the heat and of the medians.", "An element's sites are numbered in the order in which the structure lists them.", "Wavevectors q are in the reciprocal axes of the conventional cell.", "The remaining notes are on the crystal's structure and ground state.", "The gap in r²SCAN is typically 20 to 30% too narrow, by our tests."], "structure": {"cell": {"a": 4.271, "b": 12.585, "c": 12.399}, "sites": [["La", "4c", 0, 0.3796, 0.25], ["La", "8f", 0, 0.321, 0.6013], ["O", "4c", 0, 0.5634, 0.25], ["O", "4c", 0, 0.7995, 0.25], ["O", "8f", 0, 0.2674, 0.0899], ["Br", "4a", 0, 0, 0]], "relaxed_in": "r²SCAN", "starting_structure": "a guess, made by putting other elements into another crystal's structure, and relaxing or resizing it with learned potentials"}, "values": {"conductivity_W_per_m_K": 3.4, "conductivity_by_axis_W_per_m_K": {"a": 4.4, "b": 2.0, "c": 3.7}, "isotopically_pure_conductivity_W_per_m_K": 3.4, "conductivity_in_100_nm_grains_W_per_m_K": 2.8, "conductivity_by_axis_within_one_100_nm_grain_W_per_m_K": {"a": 3.9, "b": 1.5, "c": 3.0}, "frequency_below_which_heat_is_carried_in_100_nm_grains_cm-1": {"50%": 82, "90%": 230}, "percent_of_heat_by_the_lowest_three_branches_in_100_nm_grains": 19, "lattice_thermal_diffusivity_mm2_per_s": 2.0, "isochoric_heat_capacity_MJ_per_m3_K": 1.74, "heat_carriers": {"median_free_path_nm": 11, "median_speed_km_per_s": 2.0, "median_lifetime_ps": 6.5, "percent_of_heat_capacity_that_carries_half_the_heat": 4.8}, "heat_carriers_along_the_best_direction": {"median_speed_km_per_s": 1.5, "median_lifetime_ps": 5.4, "percent_of_heat_capacity_that_carries_half_the_heat": 5.1}, "heat_carriers_along_the_worst_direction": {"median_speed_km_per_s": 1.5, "median_lifetime_ps": 9.5, "percent_of_heat_capacity_that_carries_half_the_heat": 0.64}, "frequency_below_which_heat_is_carried_cm-1": {"50%": 70, "90%": 202}, "percent_of_heat_by_frequency_cm-1": {"0 to 50": 32, "50 to 100": 35, "100 to 150": 14, "150 to 200": 9, "200 to 250": 2, "250 to 300": 1, "300 to 350": 4, "over 350": 3}, "percent_of_heat_by_branch": {"1": 4, "2": 8, "3": 12, "4": 16, "5": 8, "6": 5, "7 to 48": 47}, "modes_that_carry_the_most_heat": [{"branch": 2, "at": "q = (0, 0, 1/5)", "equivalent_wavevectors": 2, "frequency_cm-1": 15, "speed_km_per_s": 2.8, "lifetime_ps": 190, "percent_of_heat": 3.6}, {"branch": 4, "at": "q = (0, 1/5, 0)", "equivalent_wavevectors": 2, "frequency_cm-1": 28, "speed_km_per_s": 5.2, "lifetime_ps": 56, "percent_of_heat": 3.5}, {"branch": 4, "at": "q = (1/11, 0, 0)", "equivalent_wavevectors": 2, "frequency_cm-1": 33, "speed_km_per_s": 4.4, "lifetime_ps": 19, "percent_of_heat": 1.2}, {"branch": 3, "at": "q = (1/11, 2/5, 1/5)", "equivalent_wavevectors": 8, "frequency_cm-1": 37, "speed_km_per_s": 2.4, "lifetime_ps": 25, "percent_of_heat": 1.0}, {"branch": 2, "at": "q = (0, 1/5, 1/5)", "equivalent_wavevectors": 4, "frequency_cm-1": 21, "speed_km_per_s": 2.6, "lifetime_ps": 34, "percent_of_heat": 1.0}, {"branch": 1, "at": "q = (0, 1/5, 1/5)", "equivalent_wavevectors": 4, "frequency_cm-1": 17, "speed_km_per_s": 2.5, "lifetime_ps": 34, "percent_of_heat": 0.9}, {"branch": 5, "at": "q = (1/11, 1/5, 1/5)", "equivalent_wavevectors": 8, "frequency_cm-1": 50, "speed_km_per_s": 3.2, "lifetime_ps": 9.9, "percent_of_heat": 0.9}, {"branch": 4, "at": "q = (0, 1/5, 1/5)", "equivalent_wavevectors": 4, "frequency_cm-1": 36, "speed_km_per_s": 3.4, "lifetime_ps": 16, "percent_of_heat": 0.8}], "heat_capacity_weighted_anharmonic_linewidth_percent_of_frequency": 2.7, "cubic_forces_at_classical_thermal_displacements_percent_of_harmonic": 15, "four_phonon_percent_of_heat_carrying_phonons_scattering": 13, "tunnelling_percent_of_conductivity": 7}, "ground_state": {"method": "r²SCAN", "program": "dft", "energy_above_hull_meV_per_atom": 0, "magnetic_order": "none"}, "notes_on_the_results": {"notes": ["The conductivity would be 26% higher without four-phonon scattering, and 3% lower in the relaxation-time approximation.", "Our own correction for the longest sound waves, which phono3py's mesh samples poorly, gives 6% of the conductivity.", "The grains' walls are taken to scatter every phonon. The conductivity in grains includes 0.23 W/(m K) of tunnelling, which was calculated again with the walls' scattering added to the modes' widths. The values by axis within one grain include tunnelling.", "Tunnelling isn't calculated again for the mean values without four-phonon scattering and with one isotope of each element, but is held at 0.22 W/(m K).", "By the fitted force constants, the lowest optical mode at Γ is 19 cm⁻¹, with 73% of its kinetic energy on Br and 23% on La (13% on La1 and 10% on La2); and the lowest mode of the waves that double the cell, at q = (0, 0, 1/2), is 24 cm⁻¹, moving the atoms mostly along b, with 53% of its kinetic energy on La (38% on La2 and 15% on La1) and 38% on Br. Under 40 cm⁻¹ the fit can be off by tens of cm⁻¹, and can hide a weak instability. A mode can be low because its atoms are heavy, so these shares needn't show which atom is held most loosely.", "A separate calculation of its harmonic spectrum, by frozen waves, found no imaginary mode at its own wavevectors."]}, "run_times": {"this_property": ["Drawing of randomly displaced supercells: 2 s on 4 vCPUs (AMD EPYC).", "r²SCAN single point, 54 runs: from 6 s (64 atoms, 4 k-points) to 20 s (80 atoms, 6 k-points) on 16 vCPUs (AMD EPYC), summing to 7.1 min.", "r²SCAN single point, 36 runs: from 9 s (48 atoms, 2 k-points) to 16 s (48 atoms, 4 k-points) on 4 vCPUs (AMD EPYC), summing to 8.2 min.", "r²SCAN DFPT permittivity and Born charges with their ground state (16 atoms, 40 k-points, further k-points of its own for the field's response): 17 s on 16 vCPUs (AMD EPYC).", "phono3py and FourPhonon, phonon Boltzmann transport with three-phonon scattering and randomly sampled four-phonon processes, after a fit of force constants to given forces (16 atoms, 550 three-phonon q-points): 3.5 min on 16 vCPUs (Intel Xeon).", "Together these used 3.5 vCPU-hours."]}}